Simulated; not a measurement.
{"formula": "TiW2", "space_group": "P-3m1", "property": "orbital make-up of the electronic states", "method": {"name": "r²SCAN, with Löwdin's projections of the states", "program": "our DFT code", "known_error": "In our tests on 61 crystals, our DFT code and VASP agreed within 0.05 eV on a centre and 1 point on a share nine times in ten, but another choice of orbitals often changes a share by 10 to 60% of itself, and typically moves a centre by 0.1 eV, or by 0.3 for an early metal's d and 0.7 for a metal's p."}, "notes": ["Our DFT code projects the states on free atoms' orbitals, made orthogonal by Löwdin's method, and our own script averages over energy, so counts and shares are approximate.", "A shell's centre is the mean energy of the middle 80% of its filled states, over all its element's atoms, and its marks are the means around their 10% and 90% points. Its count includes its share of the bonds, so a formally empty shell has one too.", "Energies are from the Fermi level, and states are counted down to −17 eV. A shell may have gaps between its marks, so its centre is a mean and needn't be a level. Weight in a distant band can pull a mark far out, and the centre too.", "Densities of states are of both spins, and are converged to about 5%, except beside narrow peaks and in dips. Those at the Fermi level are averaged over about 0.1 eV, so beside a steep edge they take in its tail.", "The rest of the states lies in shells that aren't named, such as most elements' outer s, or in no orbital, as between the atoms. Most metals' empty p shells aren't projected on, so their neighbours' counts and shares take in part of that weight.", "These states are calculated without spin–orbit coupling, which would split W 5d."], "caution": "The crystal's structure or ground state is in some doubt; see the notes after the results.", "values": {"filled_shells": {"Ti 3d": {"electrons_per_atom": 2.9, "centre_eV": -1.7, "lower_mark_eV": -4.1, "upper_mark_eV": -0.3}, "W 5d": {"electrons_per_atom": 5.0, "centre_eV": -2.38, "lower_mark_eV": -4.2, "upper_mark_eV": -0.8}}, "states_at_the_fermi_level_per_eV_per_atom": 0.77, "mean_states_per_eV_per_atom_in_ranges_from_the_fermi_level": {"−1.5 to 0 eV": 1.08, "−0.3 to 0 eV": 0.77, "0 to 0.3 eV": 0.84, "0 to 1.5 eV": 0.56}, "shares_at_the_fermi_level_percent": {"Ti 3d": 45, "W 5d": 37, "the rest": 17}, "states_at_the_fermi_level_per_eV_per_atom_of_its_element": {"Ti 3d": 1.05, "W 5d": 0.43}}, "structure": {"cell": {"a": 4.487, "c": 2.74}, "sites": [["Ti", "1a", 0, 0, 0], ["W", "2d", "1/3", "2/3", 0.3521]], "relaxed_in": "r²SCAN", "starting_structure": "a guess, made by putting other elements into another crystal's structure, and relaxing or resizing it with learned potentials"}, "ground_state": {"method": "r²SCAN", "program": "our DFT code", "energy_above_hull_meV_per_atom": 9, "magnetic_order": "antiferromagnetic", "kind_of_order_is_decided_in_this_method": false}, "notes_on_the_results": {"notes": ["Within 1.5 eV of the Fermi level the density of states, per eV and atom and averaged over about 0.1 eV, is highest (1.37) at −1.10 eV. It stays above half of that from −2.58 to +0.42 eV, which reaches beyond those 1.5 eV. Within 1.5 eV of the Fermi level it is lowest (0.35) at +0.70 eV.", "The remaining notes are on the crystal's structure and ground state.", "The magnetic order is undecided, since the lowest states are too close to rank with confidence. DFT often gives a metal weak moments that the real one lacks, so this one's may not be real."]}, "run_times": {"this_property": ["Our DFT code, r²SCAN single point with density of states (6 atoms, 520 k-points, 3,240-point k-mesh for the density of states, spin-polarised): 28 s on 16 vCPUs (AMD EPYC)."]}}